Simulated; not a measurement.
{"material": "P6/mmm NbAu₂(10-10) on P6₃mc InN(10-10)", "family": "metals on semiconductors and insulators", "design": {"substrate": "InN", "film": "NbAu2", "fit": 1}, "method": "One abrupt interface between two stoichiometric slabs in vacuum, at 0 K, with the film strained to the substrate. Indices are on the axes of each space group's standard setting. Each crystal was relaxed beforehand in r²SCAN+rVV10 in VASP. The learned potential PET-MAD ranked its faces and endings, and with D3 chose the arrangement, and but for magnetic metals and some other magnets set the film's thinning and inner displacements and each slab's far face, which DFT holds as they are. r²SCAN+rVV10 in our DFT code (PAW, 480 eV, dipole correction) relaxed up to 6 Å on each side of the interface, and the same atoms of each slab alone, for up to three pairs of endings. The values are those of the pair with the highest work of separation less the cost of its two cuts, which is the potential's less what the bare slabs gain in DFT. Band edges are those of the unstrained bulk crystals in HSE06, plus any spin–orbit shift from r²SCAN in VASP, lined up by the atoms' potentials in each slab's middle, and followed to the interface along any field there.", "check_against_measurements": {"summary": "The barriers were compared with published measurements on 249 pairs, whatever face was measured and with a pair's two barriers related by its measured gap, and were 0.45 eV off for electrons and 0.53 for holes (root mean square), with the largest misses on wide gaps. Their differences between two substrates under one metal beat predicting none, though for electrons only narrowly without the gaps of over 5 eV, but those between two metals on one substrate didn't: they were 0.44 eV off against 0.38, though 70% of those measured at 0.2 eV or more had the right sign. The works were compared with those of 62 pairs, mostly from liquid drops on ceramics or glass and then raised by 28% (the median by which the solid metals' calculated surface energies exceed their liquids' measured surface tensions), and were 0.76 J/m² too high on average, most of all on nitrides, SiC and diamond, and their differences were worse than predicting none (1.04 against 0.54 J/m²). The dipole is unchecked. Where two metals' barriers were calculated to differ by 0.65 eV or more, the measured difference was typically a third of that, so a ranking of metals is the calculation's, and may not hold in real contacts. The 25 electron barriers that were calculated at 0.6 eV or less, with 1.5 eV or more for holes, were 0.5 eV too low on average. About a fifth of the library was added after this comparison: most of its magnets, ordered alloys and semimetals, every crystal of over 24 atoms, and those with Pr, Nd or a noble gas. Eleven electron barriers with those metals, seven of them Cr's, were then 0.77 eV off, or 0.43 without Cr on BN, which was 2.2 eV too low. Three more were stopped unfinished.", "properties": {"electron barrier": {"bar": "missed, with an error in a change of substrate of 0.63 eV, against a bar of 0.40 and 1.31 for predicting no change", "least_change_taken_as_resolved": "0.65 eV"}, "hole barrier": {"bar": "missed, with an error in a change of substrate of 0.80 eV, against a bar of 0.40 and 1.71 for predicting no change", "least_change_taken_as_resolved": "0.8 eV"}}, "failed": {"a barrier's change between two metals on one substrate": "an error of 0.44 eV, against a bar of 0.40 and 0.38 for predicting no change", "work of separation": "an error in a change of 1.04 J/m², against a bar of 0.45 and 0.54 for predicting no change"}}, "known_limit": "Against measurements of liquid metals on crystals with a gap, this method's works of separation did worse than predicting no change. They are those of ideal, clean faces, and can be many times the measured ones, above all on diamond, SiC and nitrides.", "warnings": ["Nothing tests how far the two crystals would react in time, or whether this interface could be grown. Other faces, endings or oxygen contents can give very different values."], "caution": "Some of these results are doubtful; see the notes after them.", "substrate": {"formula": "InN", "space_group": "P6_3mc", "lattice_lengths_A": [3.54, 3.54, 5.723], "face": "(10-10)", "cells_in_the_ending": 1, "outer_planes_before_relaxing": "InN, InN at 1.0 Å", "on_the_relaxed_bare_face": "each element's outermost atom lies at a depth of 0.0 Å for N and 0.3 Å for In", "hse06_gap_eV": 0.68, "r2scan_rvv10_gap_without_spin_orbit_coupling_eV": 0.04, "spin_orbit_coupling_included": true, "bare_ionisation_energy_eV": 5.89, "bare_electron_affinity_eV": 5.21}, "film": {"formula": "NbAu2", "space_group": "P6/mmm", "lattice_lengths_A": [4.65, 4.65, 2.733], "face": "(10-10)", "cells_in_the_ending": 1, "outer_planes_before_relaxing": "Nb, Au at 1.3 Å, Au at 2.7 Å", "on_the_relaxed_bare_face": "each element's outermost atom lies at a depth of 0.0 Å for Nb and 0.8 Å for Au", "note": "The lattice lengths are the unstrained crystal's, and the bare levels the strained film's.", "bare_work_function_eV": 3.98}, "fit": "6 cells of NbAu₂(10-10) on 4 of InN(10-10), with [0001] along [0001], in 81.0 Å² and 182 atoms; the film is strained by +4.7% and +1.5% in the plane and −1.9% along its normal", "values": {"electron_barrier_eV": -0.8, "hole_barrier_eV": 1.48, "work_of_separation_J_per_m2": 3.03, "shortest_distance_across_A": 1.97, "interface_dipole_eV": -0.43}, "standard_errors": {"electron_barrier_eV": 0.8, "hole_barrier_eV": 0.8, "interface_dipole_eV": 0.8}, "definitions": {"electron_barrier_eV": "The substrate's conduction edge less the Fermi level.", "hole_barrier_eV": "The Fermi level less the substrate's valence edge.", "work_of_separation_J_per_m2": "The energy to part the interface into two relaxed slabs, with the film still strained.", "shortest_distance_across_A": "The shortest distance between an atom of the substrate and one of the film.", "interface_dipole_eV": "How far joining raises the film's levels against the substrate's, from where a common vacuum level puts them.", "standard_errors": "Rough allowances for tied endings, a field in a slab, charge in r²SCAN's bands or a semimetal's gap on the k-mesh. They aren't statistical, and leave out the method's own error."}, "search": ["the learned potential PET-MAD, with D3's dispersion, relaxed 30 placings of 3 pairs of endings, and has a work of separation of 3.15 J/m² for this one", "InN ends, before relaxing and in one cell of its face, in InN, InN at 1.0 Å", "NbAu₂ ends, before relaxing and in one cell of its face, in Nb, Au at 1.3 Å, Au at 2.7 Å"], "other_endings": ["in the same DFT with NbAu₂ ending in Au, Nb at 1.3 Å, Au at 2.7 Å, which ranks 0.84 J/m² behind: electron barrier −0.52 eV, hole barrier 1.21 eV, dipole −0.02 eV and work of separation 2.15 J/m², with a bare work function of 4.66 eV for NbAu₂ and Nb–N nearest across (its joined cell's furthest atom, of Nb, moved 1.55 Å; less sure, for charge in r²SCAN's own bands, a negative barrier, a rearranged joined cell and a rearranged bare slab)", "in the same DFT with NbAu₂ ending in Au, Au at 1.3 Å, Nb at 2.7 Å, which ranks 1.44 J/m² behind: electron barrier −0.49 eV, hole barrier 1.17 eV, dipole −0.38 eV and work of separation 1.60 J/m², with a bare work function of 4.34 eV for NbAu₂ and Au–N nearest across (its joined cell's furthest atom, of Au, moved 1.45 Å; less sure, for charge in r²SCAN's own bands, a negative barrier, a rearranged joined cell and a rearranged bare slab)"], "bonding": "shortest distance across 1.97 Å (Nb–N, the film's atom first); contacts within 1.17 times their covalent radii and 0.7 Å of both atoms' shortest: Nb–N 4.9 per nm² at 1.97–2.01 Å, Nb–In 4.9 per nm² at 2.74–2.97 Å, Au–In 2.5 per nm² at 3.01 Å", "structure": {"cell_A": [[0.0, 5.723, 0.0], [-14.162, 0.0, 0.0], [0.0, 0.0, 48.0]], "symbols": "In N In N In N In N In N In N In N In N In N In N In N In N In N In N In N In N In N In N In N In N In N In N In N In N In N In N In N In N In N In N In N In N In N In N In N In N In N In N In N In N In N In N In N In N In N In N In N In N In N In N In N In N In N In N In N In N In N In N In N In N In N In N In N In N Au Au Nb Au Au Nb Au Au Nb Au Au Nb Au Au Nb Au Au Nb Au Au Nb Au Au Nb Au Au Nb Au Au Nb Au Au Nb Au Au Nb Au Au Nb Au Au Nb Au Au Nb Au Au Nb Au Au Nb Au Au Nb", "substrate_atoms": 128, "positions_from_the_learned_potential_A": [[-8.85, 5.55, 6.81], [-8.85, 3.54, 6.53], [-10.62, 2.88, 7.46], [-10.62, 0.72, 7.54], [-7.08, 5.71, 9.64], [-7.08, 3.56, 9.57], [-8.85, 2.89, 10.59], [-8.85, 0.71, 10.6], [-8.85, 0.01, 12.65], [-8.85, 3.57, 12.65], [-10.62, 2.87, 13.67], [-10.62, 0.7, 13.67], [-7.08, 0.01, 15.71], [-7.08, 3.57, 15.71], [-8.85, 2.87, 16.73], [-8.85, 0.7, 16.73], [-8.85, 0.01, 18.78], [-8.85, 3.57, 18.78], [-10.62, 2.87, 19.8], [-10.62, 0.7, 19.8], [-7.08, 0.01, 21.84], [-7.08, 3.57, 21.84], [-8.85, 2.87, 22.87], [-8.85, 0.7, 22.87], [-8.8, 5.72, 24.86], [-8.85, 3.56, 24.91], [-10.62, 2.84, 25.88], [-10.62, 0.7, 25.78], [-7.24, 0.01, 28.06], [-7.17, 3.57, 27.99], [-8.86, 2.98, 29.2], [-9.11, 0.69, 29.08], [-5.31, 5.55, 6.81], [-5.31, 3.54, 6.53], [-7.08, 2.88, 7.46], [-7.08, 0.72, 7.54], [-3.54, 5.71, 9.64], [-3.54, 3.56, 9.57], [-5.31, 2.89, 10.59], [-5.31, 0.71, 10.6], [-5.31, 0.01, 12.65], [-5.31, 3.57, 12.65], [-7.08, 2.87, 13.67], [-7.08, 0.7, 13.67], [-3.54, 0.01, 15.71], [-3.54, 3.57, 15.71], [-5.31, 2.87, 16.73], [-5.31, 0.7, 16.73], [-5.31, 0.01, 18.78], [-5.31, 3.57, 18.78], [-7.08, 2.87, 19.8], [-7.08, 0.7, 19.8], [-3.54, 0.01, 21.84], [-3.54, 3.57, 21.84], [-5.31, 2.87, 22.87], [-5.31, 0.7, 22.87], [-5.32, 0.02, 24.93], [-5.34, 3.57, 24.92], [-7.11, 2.87, 25.94], [-7.1, 0.7, 26.03], [-3.54, 0.03, 28.02], [-3.54, 3.59, 27.86], [-5.28, 3.01, 28.96], [-5.39, 0.69, 29.07], [-1.77, 5.55, 6.81], [-1.77, 3.54, 6.53], [-3.54, 2.88, 7.46], [-3.54, 0.72, 7.54], [-0.0, 5.71, 9.64], [-0.0, 3.56, 9.57], [-1.77, 2.89, 10.59], [-1.77, 0.71, 10.6], [-1.77, 0.01, 12.65], [-1.77, 3.57, 12.65], [-3.54, 2.87, 13.67], [-3.54, 0.7, 13.67], [-0.0, 0.01, 15.71], [-0.0, 3.57, 15.71], [-1.77, 2.87, 16.73], [-1.77, 0.7, 16.73], [-1.77, 0.01, 18.78], [-1.77, 3.57, 18.78], [-3.54, 2.87, 19.8], [-3.54, 0.7, 19.8], [-0.0, 0.01, 21.84], [-0.0, 3.57, 21.84], [-1.77, 2.87, 22.87], [-1.77, 0.7, 22.87], [-1.75, 0.02, 24.93], [-1.73, 3.57, 24.92], [-3.54, 2.88, 25.84], [-3.54, 0.71, 25.99], [-14.0, 0.01, 28.06], [-14.06, 3.58, 27.98], [-1.79, 3.01, 28.95], [-1.69, 0.7, 29.07], [-12.39, 5.55, 6.81], [-12.39, 3.54, 6.53], [-0.0, 2.88, 7.46], [-0.0, 0.72, 7.54], [-10.62, 5.71, 9.64], [-10.62, 3.56, 9.57], [-12.39, 2.89, 10.59], [-12.39, 0.71, 10.6], [-12.39, 0.01, 12.65], [-12.39, 3.57, 12.65], [-14.16, 2.87, 13.67], [-14.16, 0.7, 13.67], [-10.62, 0.01, 15.71], [-10.62, 3.57, 15.71], [-12.39, 2.87, 16.73], [-12.39, 0.7, 16.73], [-12.39, 0.01, 18.78], [-12.39, 3.57, 18.78], [-14.16, 2.87, 19.8], [-14.16, 0.7, 19.8], [-10.62, 0.01, 21.84], [-10.62, 3.57, 21.84], [-12.39, 2.87, 22.87], [-12.39, 0.7, 22.87], [-12.44, 5.72, 24.86], [-12.39, 3.56, 24.91], [-14.13, 2.87, 25.94], [-14.14, 0.7, 26.02], [-10.62, 5.6, 27.67], [-10.62, 3.51, 27.92], [-12.37, 2.99, 29.2], [-12.12, 0.69, 29.08], [-1.17, 2.38, 41.47], [-12.97, 2.37, 40.18], [-1.16, 0.94, 38.92], [-12.97, 2.36, 37.53], [-10.61, 2.36, 36.31], [-12.97, 0.94, 34.9], [-1.18, 2.33, 33.69], [-12.99, 2.33, 32.12], [-1.33, 0.86, 30.98], [-10.61, 2.38, 41.47], [-8.25, 2.37, 40.18], [-10.6, 0.94, 38.92], [-8.25, 2.36, 37.53], [-5.89, 2.36, 36.31], [-8.26, 0.93, 34.9], [-10.61, 2.34, 33.65], [-8.24, 2.33, 32.11], [-10.62, 0.74, 30.37], [-5.89, 2.38, 41.47], [-3.53, 2.37, 40.18], [-5.88, 0.94, 38.92], [-3.53, 2.36, 37.53], [-1.17, 2.36, 36.31], [-3.53, 0.94, 34.96], [-5.89, 2.33, 33.69], [-3.53, 2.31, 32.15], [-5.74, 0.86, 30.99], [-1.17, 5.24, 41.47], [-12.97, 5.23, 40.18], [-1.16, 3.8, 38.92], [-12.97, 5.22, 37.53], [-10.61, 5.23, 36.31], [-12.95, 3.8, 34.91], [-1.19, 5.28, 33.7], [-12.99, 5.23, 32.12], [-1.12, 3.79, 31.5], [-10.61, 5.24, 41.47], [-8.25, 5.23, 40.18], [-10.6, 3.8, 38.92], [-8.25, 5.22, 37.53], [-5.89, 5.23, 36.31], [-8.27, 3.81, 34.91], [-10.61, 5.29, 33.63], [-8.24, 5.23, 32.12], [-10.62, 3.77, 31.4], [-5.89, 5.24, 41.47], [-3.53, 5.23, 40.18], [-5.88, 3.8, 38.92], [-3.53, 5.22, 37.53], [-1.17, 5.23, 36.31], [-3.53, 3.78, 34.93], [-5.87, 5.28, 33.7], [-3.53, 5.18, 32.12], [-5.95, 3.79, 31.5]], "relaxed_positions_A": [[-8.85, 5.55, 6.81], [-8.85, 3.54, 6.53], [-10.62, 2.88, 7.46], [-10.62, 0.72, 7.54], [-7.08, 5.71, 9.64], [-7.08, 3.56, 9.57], [-8.85, 2.89, 10.59], [-8.85, 0.71, 10.6], [-8.85, 0.01, 12.65], [-8.85, 3.57, 12.65], [-10.62, 2.87, 13.67], [-10.62, 0.7, 13.67], [-7.08, 0.01, 15.71], [-7.08, 3.57, 15.71], [-8.85, 2.87, 16.73], [-8.85, 0.7, 16.73], [-8.85, 0.01, 18.78], [-8.85, 3.57, 18.78], [-10.62, 2.87, 19.8], [-10.62, 0.7, 19.8], [-7.08, 0.01, 21.84], [-7.08, 3.57, 21.84], [-8.85, 2.87, 22.87], [-8.85, 0.7, 22.87], [-8.8, 5.71, 24.87], [-8.85, 3.56, 24.9], [-10.62, 2.84, 25.9], [-10.62, 0.69, 25.78], [-7.23, 0.01, 28.08], [-7.18, 3.58, 27.97], [-8.85, 2.94, 29.18], [-9.11, 0.68, 29.07], [-5.31, 5.55, 6.81], [-5.31, 3.54, 6.53], [-7.08, 2.88, 7.46], [-7.08, 0.72, 7.54], [-3.54, 5.71, 9.64], [-3.54, 3.56, 9.57], [-5.31, 2.89, 10.59], [-5.31, 0.71, 10.6], [-5.31, 0.01, 12.65], [-5.31, 3.57, 12.65], [-7.08, 2.87, 13.67], [-7.08, 0.7, 13.67], [-3.54, 0.01, 15.71], [-3.54, 3.57, 15.71], [-5.31, 2.87, 16.73], [-5.31, 0.7, 16.73], [-5.31, 0.01, 18.78], [-5.31, 3.57, 18.78], [-7.08, 2.87, 19.8], [-7.08, 0.7, 19.8], [-3.54, 0.01, 21.84], [-3.54, 3.57, 21.84], [-5.31, 2.87, 22.87], [-5.31, 0.7, 22.87], [-5.32, 0.02, 24.94], [-5.34, 3.57, 24.91], [-7.11, 2.87, 25.94], [-7.1, 0.7, 26.02], [-3.54, 0.05, 28.06], [-3.54, 3.62, 27.87], [-5.29, 3.04, 28.96], [-5.39, 0.74, 29.08], [-1.77, 5.55, 6.81], [-1.77, 3.54, 6.53], [-3.54, 2.88, 7.46], [-3.54, 0.72, 7.54], [-0.0, 5.71, 9.64], [-0.0, 3.56, 9.57], [-1.77, 2.89, 10.59], [-1.77, 0.71, 10.6], [-1.77, 0.01, 12.65], [-1.77, 3.57, 12.65], [-3.54, 2.87, 13.67], [-3.54, 0.7, 13.67], [0.0, 0.01, 15.71], [0.0, 3.57, 15.71], [-1.77, 2.87, 16.73], [-1.77, 0.7, 16.73], [-1.77, 0.01, 18.78], [-1.77, 3.57, 18.78], [-3.54, 2.87, 19.8], [-3.54, 0.7, 19.8], [0.0, 0.01, 21.84], [0.0, 3.57, 21.84], [-1.77, 2.87, 22.87], [-1.77, 0.7, 22.87], [-1.76, 0.02, 24.94], [-1.74, 3.57, 24.91], [-3.54, 2.88, 25.87], [-3.54, 0.72, 26.0], [-14.0, 0.01, 28.08], [-14.05, 3.58, 27.97], [-1.79, 3.04, 28.96], [-1.68, 0.74, 29.08], [-12.39, 5.55, 6.81], [-12.39, 3.54, 6.53], [0.0, 2.88, 7.46], [-0.0, 0.72, 7.54], [-10.62, 5.71, 9.64], [-10.62, 3.56, 9.57], [-12.39, 2.89, 10.59], [-12.39, 0.71, 10.6], [-12.39, 0.01, 12.65], [-12.39, 3.57, 12.65], [-14.16, 2.87, 13.67], [-14.16, 0.7, 13.67], [-10.62, 0.01, 15.71], [-10.62, 3.57, 15.71], [-12.39, 2.87, 16.73], [-12.39, 0.7, 16.73], [-12.39, 0.01, 18.78], [-12.39, 3.57, 18.78], [-14.16, 2.87, 19.8], [-14.16, 0.7, 19.8], [-10.62, 0.01, 21.84], [-10.62, 3.57, 21.84], [-12.39, 2.87, 22.87], [-12.39, 0.7, 22.87], [-12.44, 5.71, 24.87], [-12.39, 3.56, 24.9], [-14.13, 2.87, 25.94], [-14.14, 0.7, 26.02], [-10.62, 5.59, 27.69], [-10.62, 3.49, 27.94], [-12.39, 2.94, 29.18], [-12.13, 0.68, 29.07], [-1.17, 2.38, 41.5], [-12.97, 2.37, 40.21], [-1.17, 0.94, 38.95], [-12.98, 2.36, 37.56], [-10.62, 2.37, 36.34], [-12.96, 0.94, 34.91], [-1.15, 2.34, 33.72], [-12.98, 2.35, 32.08], [-1.33, 0.87, 31.01], [-10.62, 2.38, 41.5], [-8.25, 2.37, 40.21], [-10.61, 0.94, 38.95], [-8.26, 2.36, 37.56], [-5.9, 2.37, 36.34], [-8.28, 0.92, 34.91], [-10.61, 2.33, 33.66], [-8.26, 2.35, 32.08], [-10.62, 0.74, 30.39], [-5.89, 2.38, 41.5], [-3.53, 2.37, 40.21], [-5.89, 0.94, 38.95], [-3.54, 2.36, 37.56], [-1.18, 2.37, 36.34], [-3.54, 0.94, 34.95], [-5.92, 2.34, 33.72], [-3.54, 2.31, 32.21], [-5.74, 0.87, 31.01], [-1.17, 5.24, 41.5], [-12.97, 5.23, 40.21], [-1.17, 3.8, 38.95], [-12.98, 5.23, 37.56], [-10.62, 5.23, 36.34], [-12.96, 3.81, 34.9], [-1.17, 5.29, 33.72], [-12.99, 5.25, 32.14], [-1.15, 3.8, 31.51], [-10.62, 5.24, 41.5], [-8.25, 5.23, 40.21], [-10.61, 3.8, 38.95], [-8.26, 5.23, 37.56], [-5.9, 5.23, 36.34], [-8.28, 3.82, 34.9], [-10.62, 5.28, 33.66], [-8.24, 5.25, 32.14], [-10.62, 3.79, 31.41], [-5.89, 5.24, 41.5], [-3.53, 5.23, 40.21], [-5.89, 3.8, 38.95], [-3.54, 5.23, 37.56], [-1.18, 5.23, 36.34], [-3.54, 3.78, 34.91], [-5.9, 5.29, 33.72], [-3.54, 5.2, 32.22], [-5.92, 3.8, 31.51]], "largest_force_eV_per_A": 0.035}, "notes_on_the_results": {"warnings": ["r²SCAN all but closes InN's gap, so its edges are less sure.", "The Fermi level has reached r²SCAN's own conduction band, whose carriers hold it back, so the barriers are less sure. The edges are read just behind the relaxed atoms.", "A negative barrier's size isn't reliable, since the edges were corrected after the charge had settled, and the k-mesh misses the band's extremum. It means that there is little or no barrier, and that the other is about the gap."]}, "run_times": ["structure search with the learned potential PET-MAD and D3 (182 atoms): 364 s on 16 vCPUs (AMD EPYC).", "r²SCAN+rVV10 potentials and edges of a bulk crystal in our DFT code (4 atoms): 4 s on 16 vCPUs (AMD EPYC).", "HSE06 band edges of a bulk crystal in our DFT code (4 atoms): 6 s on 16 vCPUs (AMD EPYC).", "r²SCAN+rVV10 relaxation of a slab in our DFT code, 7 runs (54 to 182 atoms): 67 to 1,663 s each on 16 vCPUs (AMD EPYC, Intel Xeon).", "r²SCAN+rVV10 single point of a slab in our DFT code, 6 runs (54 to 182 atoms): 30 to 524 s each on 16 vCPUs (AMD EPYC, Intel Xeon).", "r²SCAN+rVV10 single point of a slab in our DFT code (182 atoms): 366 s on 60 vCPUs (Intel Xeon)."]}